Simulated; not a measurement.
{"series": "Paramagnetic pairs with Li on a site of Ga in β-Ga₂O₃, at the charge -1", "what_changes": "its partner (a small v is a vacancy)", "about": "These values are gathered from the members' own records, and the series may have further members that aren't given here. A pair of members is compared in the methods that have both. The methods disagree on it if two put it in opposite orders, each by more than any stated margin, and it's otherwise too close to tell if one is within that margin. Signs are counted likewise. A percentage is null where the mean size is within the margin. Agreement between methods doesn't show that they're right.", "quantities": [{"quantity": "the principal hyperfine coupling of ⁶⁹Ga, for the shell and along the axis where it's largest in HSE06, in MHz", "methods_and_checks": ["These are calculated by DFT in VASP, in HSE06, a dielectric-dependent PBE0, r²SCAN and PBEsol, all at HSE06's static structure, with no spin–orbit coupling. Even in the hybrids, a small isotropic part can be off by tens of per cent or more for that reason, as each record's tests on radicals show. Each cell has one k-point. For the same spin density a coupling goes as 1/S. Against measured couplings, HSE06's median error in size was 7% for nuclei other than transition-metal guests' own, which passed our check, and 39% for those, which missed it: d³ and d⁵ ions were too small, and the d⁷ and d⁸ ions of Co, Ni and Cu too large."], "members": [{"member": "Al_Ga, S = 1/2", "note": "on site 1 of Ga's 2 kinds (4 O at a mean 1.84 Å in the crystal) and site 2 of Ga's 2 kinds (6 O at a mean 2.00 Å in the crystal)", "HSE06": -69.6, "DD-PBE0": -69.1, "r²SCAN": -70.9, "PBEsol": -69.0}, {"member": "Fe_Ga, S = 2", "note": "on site 1 of Ga's 2 kinds (4 O at a mean 1.84 Å in the crystal) and site 2 of Ga's 2 kinds (6 O at a mean 2.00 Å in the crystal)", "HSE06": 17.0, "DD-PBE0": 17.1, "r²SCAN": 19.2, "PBEsol": 23.6}, {"member": "In_Ga, S = 1/2", "note": "on site 1 of Ga's 2 kinds (4 O at a mean 1.84 Å in the crystal) and site 2 of Ga's 2 kinds (6 O at a mean 2.00 Å in the crystal)", "HSE06": -72.8, "DD-PBE0": -72.3, "r²SCAN": -73.7, "PBEsol": -69.7}, {"member": "Li_Ga, S = 1/2", "note": "on site 1 of Ga's 2 kinds (4 O at a mean 1.84 Å in the crystal) and site 1 of Ga's 2 kinds (4 O at a mean 1.84 Å in the crystal)", "HSE06": -67.8, "DD-PBE0": -67.7, "r²SCAN": -73.0, "PBEsol": -62.8}, {"member": "S_O, S = 1/2", "note": "on site 1 of Ga's 2 kinds (4 O at a mean 1.84 Å in the crystal) and site 1 of O's 3 kinds (3 Ga at a mean 1.91 Å in the crystal); never the lowest charge", "HSE06": -73.5, "DD-PBE0": -73.6, "r²SCAN": -78.0, "PBEsol": -65.8}, {"member": "v_O, S = 1/2", "note": "on site 1 of O's 3 kinds (3 Ga at a mean 1.91 Å in the crystal) and site 2 of Ga's 2 kinds (6 O at a mean 2.00 Å in the crystal); never the lowest charge", "HSE06": 3193.0, "DD-PBE0": 3208.0, "r²SCAN": 3189.0, "PBEsol": 2896.0}], "agreement": {"margin": 1.0, "all methods": {"on_each_member's_sign": {"agree": 6, "disagree": 0}, "on_each_pair's_order": {"agree": 10, "disagree": 3, "too_close_to_tell": 2}}, "DD-PBE0 against HSE06": {"on_each_member's_sign": {"agree": 6, "disagree": 0}, "on_each_pair's_order": {"agree": 14, "disagree": 0, "too_close_to_tell": 1}, "mean_difference": 2.68, "mean_absolute_difference_as_percent_of_the_mean_size": 0.5, "mean_absolute_difference_in_changes_between_members_as_percent_of_their_mean_size": 0.5}, "r²SCAN against HSE06": {"on_each_member's_sign": {"agree": 6, "disagree": 0}, "on_each_pair's_order": {"agree": 12, "disagree": 1, "too_close_to_tell": 2}, "mean_difference": -2.28, "mean_absolute_difference_as_percent_of_the_mean_size": 0.5, "mean_absolute_difference_in_changes_between_members_as_percent_of_their_mean_size": 0.3}, "PBEsol against HSE06": {"on_each_member's_sign": {"agree": 6, "disagree": 0}, "on_each_pair's_order": {"agree": 12, "disagree": 1, "too_close_to_tell": 2}, "mean_difference": -45.7, "mean_absolute_difference_as_percent_of_the_mean_size": 9.2, "mean_absolute_difference_in_changes_between_members_as_percent_of_their_mean_size": 9.3}}}, {"quantity": "the principal hyperfine coupling of ¹⁷O, for the shell and along the axis where it's largest in HSE06, in MHz", "methods_and_checks": ["These are calculated by DFT in VASP, in HSE06, a dielectric-dependent PBE0, r²SCAN and PBEsol, all at HSE06's static structure, with no spin–orbit coupling. Even in the hybrids, a small isotropic part can be off by tens of per cent or more for that reason, as each record's tests on radicals show. Each cell has one k-point. For the same spin density a coupling goes as 1/S. Against measured couplings, HSE06's median error in size was 7% for nuclei other than transition-metal guests' own, which passed our check, and 39% for those, which missed it: d³ and d⁵ ions were too small, and the d⁷ and d⁸ ions of Co, Ni and Cu too large."], "members": [{"member": "Al_Ga, S = 1/2", "note": "on site 1 of Ga's 2 kinds (4 O at a mean 1.84 Å in the crystal) and site 2 of Ga's 2 kinds (6 O at a mean 2.00 Å in the crystal)", "HSE06": -316.0, "DD-PBE0": -319.0, "r²SCAN": -340.0, "PBEsol": -202.0}, {"member": "Fe_Ga, S = 2", "note": "on site 1 of Ga's 2 kinds (4 O at a mean 1.84 Å in the crystal) and site 2 of Ga's 2 kinds (6 O at a mean 2.00 Å in the crystal)", "HSE06": -26.4, "DD-PBE0": -26.9, "r²SCAN": -25.5, "PBEsol": -19.4}, {"member": "In_Ga, S = 1/2", "note": "on site 1 of Ga's 2 kinds (4 O at a mean 1.84 Å in the crystal) and site 2 of Ga's 2 kinds (6 O at a mean 2.00 Å in the crystal)", "HSE06": -308.0, "DD-PBE0": -312.0, "r²SCAN": -327.0, "PBEsol": -197.0}, {"member": "Li_Ga, S = 1/2", "note": "on site 1 of Ga's 2 kinds (4 O at a mean 1.84 Å in the crystal) and site 1 of Ga's 2 kinds (4 O at a mean 1.84 Å in the crystal)", "HSE06": -250.0, "DD-PBE0": -252.0, "r²SCAN": -262.0, "PBEsol": -205.0}, {"member": "S_O, S = 1/2", "note": "on site 1 of Ga's 2 kinds (4 O at a mean 1.84 Å in the crystal) and site 1 of O's 3 kinds (3 Ga at a mean 1.91 Å in the crystal); never the lowest charge", "HSE06": -40.2, "DD-PBE0": -39.6, "r²SCAN": -49.7, "PBEsol": -46.6}, {"member": "v_O, S = 1/2", "note": "on site 1 of O's 3 kinds (3 Ga at a mean 1.91 Å in the crystal) and site 2 of Ga's 2 kinds (6 O at a mean 2.00 Å in the crystal); never the lowest charge", "HSE06": -80.8, "DD-PBE0": -81.3, "r²SCAN": -81.6, "PBEsol": -74.9}], "agreement": {"margin": 1.0, "all methods": {"on_each_member's_sign": {"agree": 6, "disagree": 0}, "on_each_pair's_order": {"agree": 13, "disagree": 2}}, "DD-PBE0 against HSE06": {"on_each_member's_sign": {"agree": 6, "disagree": 0}, "on_each_pair's_order": {"agree": 15, "disagree": 0}, "mean_difference": -1.57, "mean_absolute_difference_as_percent_of_the_mean_size": 1.0, "mean_absolute_difference_in_changes_between_members_as_percent_of_their_mean_size": 1.3}, "r²SCAN against HSE06": {"on_each_member's_sign": {"agree": 6, "disagree": 0}, "on_each_pair's_order": {"agree": 15, "disagree": 0}, "mean_difference": -10.7, "mean_absolute_difference_as_percent_of_the_mean_size": 6.5, "mean_absolute_difference_in_changes_between_members_as_percent_of_their_mean_size": 7.5}, "PBEsol against HSE06": {"on_each_member's_sign": {"agree": 6, "disagree": 0}, "on_each_pair's_order": {"agree": 13, "disagree": 2}, "mean_difference": 46.1, "mean_absolute_difference_as_percent_of_the_mean_size": 28.3, "mean_absolute_difference_in_changes_between_members_as_percent_of_their_mean_size": 39.5}}}]}